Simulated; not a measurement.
{"material": "P4/nmm SnO(001) on Fd-3m MgSc₂S₄(100)", "family": "junctions of semiconductors and insulators", "design": {"substrate": "MgSc2S4", "film": "SnO", "fit": 1}, "method": "One abrupt interface between two stoichiometric slabs in vacuum, at 0 K, with the film strained to the substrate. Indices are on the axes of each space group's standard setting. Each crystal was relaxed beforehand in r²SCAN+rVV10 in VASP. The learned potential PET-MAD ranked its faces and endings, and with D3 chose the arrangement, and but for magnetic metals and some other magnets set the film's thinning and inner displacements and each slab's far face, which DFT holds as they are. r²SCAN+rVV10 in our DFT code (PAW, 480 eV, dipole correction) relaxed up to 6 Å on each side of the interface, and the same atoms of each slab alone, for up to three pairs of endings. The values are those of the pair with the highest work of separation less the cost of its two cuts, which is the potential's less what the bare slabs gain in DFT. Band edges are those of the unstrained bulk crystals in HSE06, plus any spin–orbit shift from r²SCAN in VASP, lined up by the atoms' potentials in each slab's middle, and followed to the interface along any field there.", "check_against_measurements": {"summary": "The valence offsets were compared with published measurements on 103 pairs, whatever face was measured, and the conduction offsets on 40, many of them derived from measured gaps. They were 0.91 and 0.93 eV off (root mean square). Half of the valence offsets were within 0.38 eV, but 19 missed by over 1 eV, and the worst by 3.9 eV. Sorted afterwards, those with a face that is said to be made neutral by a partly filled plane, or with a warning of a field, did no better than predicting no change, and those with a gap of over 6 eV were about 1.2 eV off. The work and the dipole are unchecked. About a fifth of the library was added after this comparison: most of its magnets, ordered alloys and semimetals, every crystal of over 24 atoms, and those with Pr, Nd or a noble gas.", "properties": {"valence offset": {"bar": "missed, with a mean error in a change of 0.92 eV, against a bar of 0.35 and 1.76 for predicting no change", "least_change_taken_as_resolved": "0.95 eV"}, "conduction offset": {"bar": "missed, with a mean error in a change of 0.70 eV, against a bar of 0.35 and 1.42 for predicting no change", "least_change_taken_as_resolved": "0.95 eV"}}}, "known_limit": "Our DFT code often warns that a k-mesh, which is shifted off Γ, lacks the crystal's symmetry. For 107 bulk crystals with that warning, the HSE06 gaps were within 0.1 eV of VASP's. Its effect on the slabs is untested.", "warnings": ["Nothing tests how far the two crystals would react in time, or whether this interface could be grown. Other faces, endings or oxygen contents can give very different values."], "caution": "Some of these results are doubtful; see the notes after them.", "substrate": {"formula": "MgSc2S4", "space_group": "Fd-3m", "lattice_lengths_A": [10.634, 10.634, 10.634], "face": "(100)", "cells_in_the_ending": 1, "outer_planes_before_relaxing": "ScS₂, Mg at 1.4 Å, Sc₂S₄ at 2.7 Å (the cut goes through a plane of Sc₂S₄, and leaves it partly filled, with ScS₂)", "on_the_relaxed_bare_face": "each element's outermost atom lies at a depth of 0.0 Å for S, 1.3 Å for Sc and 1.5 Å for Mg", "hse06_gap_eV": 2.61, "r2scan_rvv10_gap_without_spin_orbit_coupling_eV": 1.96, "spin_orbit_coupling_included": false, "bare_ionisation_energy_eV": 7.74, "bare_electron_affinity_eV": 5.13}, "film": {"formula": "SnO", "space_group": "P4/nmm", "lattice_lengths_A": [3.797, 3.797, 4.771], "face": "(001)", "cells_in_the_ending": 1, "outer_planes_before_relaxing": "Sn, O₂ at 1.2 Å, Sn at 2.3 Å", "on_the_relaxed_bare_face": "each element's outermost atom lies at a depth of 0.0 Å for Sn and 1.2 Å for O", "note": "The lattice lengths are the unstrained crystal's, and the bare levels the strained film's.", "hse06_gap_eV": 0.24, "r2scan_rvv10_gap_without_spin_orbit_coupling_eV": -0.01, "spin_orbit_coupling_included": true, "bare_ionisation_energy_eV": 4.37, "bare_electron_affinity_eV": 4.12}, "fit": "4 cells of SnO(001) on 1 of MgSc₂S₄(100), with [010] along [011], in 56.5 Å² and 129 atoms; the film is strained by −1.0% and −1.0% in the plane and +0.9% along its normal", "values": {"valence_offset_eV": 2.31, "conduction_offset_eV": -0.05, "work_of_separation_J_per_m2": 0.19, "shortest_distance_across_A": 2.95, "interface_dipole_eV": -1.06, "alignment": "between types I and II, as the two conduction edges are nearly level"}, "standard_errors": {"valence_offset_eV": 0.2, "conduction_offset_eV": 0.2, "interface_dipole_eV": 0.2}, "definitions": {"valence_offset_eV": "The film's valence edge less the substrate's.", "conduction_offset_eV": "The film's conduction edge less the substrate's.", "work_of_separation_J_per_m2": "The energy to part the interface into two relaxed slabs, with the film still strained.", "shortest_distance_across_A": "The shortest distance between an atom of the substrate and one of the film.", "interface_dipole_eV": "How far joining raises the film's levels against the substrate's, from where a common vacuum level puts them.", "standard_errors": "Rough allowances for tied endings, a field in a slab, charge in r²SCAN's bands or a semimetal's gap on the k-mesh. They aren't statistical, and leave out the method's own error."}, "search": ["the learned potential PET-MAD, with D3's dispersion, relaxed 32 placings, and has a work of separation of 0.22 J/m² for this one", "MgSc₂S₄ ends, before relaxing and in one cell of its face, in ScS₂, Mg at 1.4 Å, Sc₂S₄ at 2.7 Å (the cut goes through a plane of Sc₂S₄, and leaves it partly filled, with ScS₂)", "SnO ends, before relaxing and in one cell of its face, in Sn, O₂ at 1.2 Å, Sn at 2.3 Å"], "other_endings": [], "bonding": "shortest distance across 2.95 Å (Sn–Sc, the film's atom first); contacts within 1.17 times their covalent radii and 0.7 Å of both atoms' shortest: Sn–Sc 1.8 per nm² at 2.95 Å", "structure": {"cell_A": [[7.52, 0.0, 0.0], [0.0, 7.52, 0.0], [0.0, 0.0, 57.6]], "symbols": "S Sc S Mg S S Sc Sc S S Mg S S Sc Sc S S Mg S S Sc Sc S S Mg S S Sc Sc S S Mg S S Sc Sc S S Mg S S Sc Sc S S Mg S Sc S Sn O O Sn Sn O O Sn Sn O O Sn Sn O O Sn Sn O O Sn Sn O O Sn Sn O O Sn Sn O O Sn Sn O O Sn Sn O O Sn Sn O O Sn Sn O O Sn Sn O O Sn Sn O O Sn Sn O O Sn Sn O O Sn Sn O O Sn Sn O O Sn Sn O O Sn Sn O O Sn", "substrate_atoms": 49, "positions_from_the_learned_potential_A": [[5.63, 0.38, 7.24], [3.73, 0.36, 8.53], [1.78, 1.71, 7.98], [7.42, 0.27, 8.75], [3.67, 5.58, 9.92], [3.92, 1.96, 10.49], [1.82, 3.39, 10.01], [5.59, 3.92, 10.48], [7.28, 2.04, 10.48], [0.04, 5.49, 10.16], [3.81, 7.32, 11.73], [5.8, 3.9, 12.94], [1.83, 3.77, 12.7], [0.12, 5.68, 12.85], [0.02, 1.95, 12.96], [1.79, 0.05, 13.01], [5.83, 7.51, 13.02], [3.76, 3.76, 14.25], [-0.0, 1.77, 15.5], [-0.0, 5.75, 15.5], [5.64, -0.0, 15.57], [1.88, -0.0, 15.57], [3.76, 5.75, 15.65], [3.76, 1.77, 15.65], [-0.0, 3.76, 16.9], [1.99, -0.0, 18.15], [5.53, -0.0, 18.15], [3.76, 1.88, 18.23], [3.76, 5.64, 18.23], [5.53, 3.76, 18.31], [1.99, 3.76, 18.31], [0.0, 0.0, 19.56], [3.75, 5.51, 20.79], [3.76, 2.06, 20.86], [1.84, 3.82, 20.88], [5.64, 3.83, 20.87], [7.49, 2.04, 20.89], [7.5, 5.58, 21.04], [3.94, 7.49, 22.07], [5.77, 3.77, 23.53], [1.74, 3.74, 23.46], [7.49, 5.74, 23.72], [7.49, 1.9, 23.34], [1.86, 0.1, 23.4], [5.67, 0.15, 23.76], [3.76, 2.47, 24.19], [0.44, 6.0, 26.09], [2.56, 7.11, 25.76], [3.34, 1.74, 26.38], [3.92, 1.7, 50.36], [2.04, 1.7, 49.18], [3.92, 7.34, 49.18], [2.04, 7.34, 48.02], [3.92, 1.7, 45.44], [2.04, 1.7, 44.27], [3.92, 7.34, 44.27], [2.04, 7.34, 43.11], [3.92, 1.7, 40.62], [2.04, 1.7, 39.46], [3.92, 7.34, 39.46], [2.04, 7.34, 38.29], [3.92, 1.7, 35.81], [2.04, 1.7, 34.64], [3.92, 7.34, 34.64], [2.04, 7.34, 33.48], [3.94, 1.74, 30.84], [2.03, 1.69, 29.66], [3.93, 7.34, 29.84], [2.1, 7.28, 28.7], [0.16, 1.7, 50.36], [5.8, 1.7, 49.18], [0.16, 7.34, 49.18], [5.8, 7.34, 48.02], [0.16, 1.7, 45.44], [5.8, 1.7, 44.27], [0.16, 7.34, 44.27], [5.8, 7.34, 43.11], [0.16, 1.7, 40.62], [5.8, 1.7, 39.46], [0.16, 7.34, 39.46], [5.8, 7.34, 38.29], [0.16, 1.7, 35.81], [5.8, 1.7, 34.64], [0.16, 7.34, 34.64], [5.8, 7.34, 33.48], [0.14, 1.7, 30.81], [5.79, 1.7, 29.66], [0.15, 7.33, 29.63], [5.76, 7.32, 28.48], [3.92, 5.46, 50.36], [2.04, 5.46, 49.18], [3.92, 3.59, 49.18], [2.04, 3.58, 48.02], [3.92, 5.46, 45.44], [2.04, 5.46, 44.27], [3.92, 3.58, 44.27], [2.04, 3.58, 43.11], [3.92, 5.46, 40.62], [2.04, 5.46, 39.46], [3.92, 3.58, 39.46], [2.04, 3.58, 38.29], [3.92, 5.46, 35.81], [2.04, 5.46, 34.64], [3.92, 3.58, 34.64], [2.04, 3.58, 33.48], [3.96, 5.42, 30.91], [2.04, 5.49, 29.87], [3.92, 3.59, 29.66], [2.02, 3.62, 28.49], [0.16, 5.46, 50.36], [5.8, 5.46, 49.18], [0.16, 3.59, 49.18], [5.8, 3.58, 48.02], [0.16, 5.46, 45.44], [5.8, 5.46, 44.27], [0.16, 3.58, 44.27], [5.8, 3.58, 43.11], [0.16, 5.46, 40.62], [5.8, 5.46, 39.46], [0.16, 3.58, 39.46], [5.8, 3.58, 38.29], [0.16, 5.46, 35.81], [5.8, 5.46, 34.64], [0.16, 3.58, 34.64], [5.8, 3.58, 33.48], [0.11, 5.45, 30.88], [5.79, 5.46, 29.69], [0.14, 3.59, 29.74], [5.8, 3.59, 28.47]], "relaxed_positions_A": [[5.63, 0.38, 7.24], [3.73, 0.36, 8.53], [1.78, 1.71, 7.98], [7.42, 0.27, 8.75], [3.67, 5.58, 9.92], [3.92, 1.96, 10.49], [1.82, 3.39, 10.01], [5.59, 3.92, 10.48], [7.28, 2.04, 10.48], [0.04, 5.49, 10.16], [3.81, 7.32, 11.73], [5.8, 3.9, 12.94], [1.83, 3.77, 12.7], [0.12, 5.68, 12.85], [0.02, 1.95, 12.96], [1.79, 0.05, 13.01], [5.83, 7.51, 13.02], [3.76, 3.76, 14.25], [0.0, 1.77, 15.5], [0.0, 5.75, 15.5], [5.64, 0.0, 15.57], [1.88, 0.0, 15.57], [3.76, 5.75, 15.65], [3.76, 1.77, 15.65], [0.0, 3.76, 16.9], [1.99, 0.0, 18.15], [5.53, 0.0, 18.15], [3.76, 1.88, 18.23], [3.76, 5.64, 18.23], [5.53, 3.76, 18.31], [1.99, 3.76, 18.31], [0.0, 0.0, 19.56], [3.75, 5.52, 20.78], [3.76, 2.05, 20.84], [1.85, 3.83, 20.9], [5.64, 3.84, 20.89], [7.49, 2.04, 20.88], [7.5, 5.58, 21.03], [3.94, 7.49, 22.1], [5.77, 3.78, 23.51], [1.75, 3.75, 23.46], [7.5, 5.75, 23.74], [7.49, 1.9, 23.33], [1.84, 0.11, 23.43], [5.69, 0.17, 23.76], [3.78, 2.52, 24.22], [0.4, 5.95, 26.09], [2.5, 7.13, 25.83], [3.31, 1.76, 26.39], [3.91, 1.7, 50.33], [2.03, 1.71, 49.15], [3.91, 7.35, 49.16], [2.03, 7.34, 47.99], [3.91, 1.7, 45.41], [2.03, 1.7, 44.24], [3.91, 7.34, 44.24], [2.03, 7.34, 43.08], [3.91, 1.7, 40.59], [2.03, 1.7, 39.43], [3.91, 7.34, 39.43], [2.03, 7.34, 38.26], [3.91, 1.7, 35.78], [2.03, 1.7, 34.61], [3.91, 7.34, 34.61], [2.03, 7.34, 33.45], [3.93, 1.74, 30.9], [2.03, 1.69, 29.7], [3.92, 7.33, 29.88], [2.09, 7.28, 28.74], [0.15, 1.7, 50.33], [5.79, 1.71, 49.15], [0.15, 7.35, 49.16], [5.79, 7.34, 47.99], [0.15, 1.7, 45.41], [5.79, 1.7, 44.24], [0.15, 7.34, 44.24], [5.79, 7.34, 43.08], [0.15, 1.7, 40.59], [5.79, 1.7, 39.43], [0.15, 7.34, 39.43], [5.79, 7.34, 38.26], [0.15, 1.7, 35.78], [5.79, 1.7, 34.61], [0.15, 7.34, 34.61], [5.79, 7.34, 33.45], [0.14, 1.7, 30.87], [5.79, 1.69, 29.72], [0.15, 7.33, 29.67], [5.75, 7.32, 28.54], [3.91, 5.46, 50.33], [2.03, 5.47, 49.15], [3.91, 3.59, 49.16], [2.03, 3.59, 47.99], [3.91, 5.46, 45.41], [2.03, 5.46, 44.24], [3.91, 3.58, 44.24], [2.03, 3.58, 43.08], [3.91, 5.46, 40.59], [2.03, 5.46, 39.43], [3.91, 3.58, 39.43], [2.03, 3.58, 38.26], [3.91, 5.46, 35.78], [2.03, 5.46, 34.61], [3.91, 3.58, 34.61], [2.03, 3.58, 33.45], [3.96, 5.42, 30.97], [2.04, 5.49, 29.92], [3.92, 3.59, 29.72], [2.03, 3.63, 28.56], [0.15, 5.46, 50.33], [5.79, 5.47, 49.15], [0.15, 3.59, 49.16], [5.79, 3.59, 47.99], [0.15, 5.46, 45.41], [5.79, 5.46, 44.24], [0.15, 3.58, 44.24], [5.79, 3.58, 43.08], [0.15, 5.46, 40.59], [5.79, 5.46, 39.43], [0.15, 3.58, 39.43], [5.79, 3.58, 38.26], [0.15, 5.46, 35.78], [5.79, 5.46, 34.61], [0.15, 3.58, 34.61], [5.79, 3.58, 33.45], [0.11, 5.46, 30.94], [5.79, 5.46, 29.74], [0.14, 3.59, 29.8], [5.8, 3.59, 28.54]], "largest_force_eV_per_A": 0.054}, "notes_on_the_results": {"warnings": ["MgSc₂S₄'s bare levels, and so the dipole, are those of its partly filled plane, and may be far from a real surface's. So may the line-up, where the crystals hardly bond.", "r²SCAN all but closes SnO's gap, so its edges are less sure.", "In r²SCAN's narrower gaps the two crystals' bands overlap, so charge that passes between them may make the offsets too small.", "The joined cell has rearranged, moving an atom of Mg in MgSc₂S₄ by 1.4 Å, and another search could end elsewhere.", "Alone, the slab of MgSc₂S₄ has rearranged, moving an atom of S by 2.0 Å. Its bare levels are that slab's, and the work is measured against it."]}, "run_times": ["structure search with the learned potential PET-MAD and D3 (129 atoms): 313 s on 16 vCPUs (AMD EPYC).", "r²SCAN+rVV10 potentials and edges of a bulk crystal in our DFT code, 2 runs (4 to 14 atoms): 7 to 10 s each on 16 vCPUs (AMD EPYC, Intel Xeon).", "HSE06 band edges of a bulk crystal in our DFT code, 2 runs (4 to 14 atoms): 8 to 12 s each on 16 vCPUs (AMD EPYC).", "r²SCAN+rVV10 relaxation of a slab in our DFT code, 3 runs (49 to 129 atoms): 32 to 248 s each on 16 vCPUs (AMD EPYC).", "r²SCAN+rVV10 single point of a slab in our DFT code, 3 runs (49 to 129 atoms): 23 to 269 s each on 16 vCPUs (AMD EPYC)."]}